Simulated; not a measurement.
{"reaction": "RuCl4 + Al(N(CH3)2)3 → Ru(N(CH3)2)Cl3 + Al(N(CH3)2)2Cl", "what": "Exchange of ligands in the gas: Cl on Ru changes places with N(CH3)2 on the Al of Al(N(CH3)2)3.", "about": "One reaction of two uncharged molecules in the gas. The first is a precursor for atomic layer or chemical vapour deposition, a fragment of one or the product of its earlier exchanges, and the other a co-reactant, etchant, by-product or radical that it may meet. Such reactions run where doses overlap, and are only analogues of those on a surface. The reaction was listed by rule, so the same pair may react faster in another way, and its molecules may never have been made. Each is taken as a monomer, though some, such as BH3 and many of Al's, dimerise. Formulas show which atoms are joined, and no multiple bonds.", "method": {"program": "PySCF 2.15.1, in Gaussian basis sets with density fitting. Elements beyond Kr have scalar-relativistic core potentials, and lighter ones no relativity.", "search": "The learned potential OrbMol-v2 searched each molecule's shapes, conformers and spins. It sought the path from random guesses with the bonds half made, and by drawing the free molecules together, and followed each saddle down on both sides. Isomers of one complex are taken to interconvert freely.", "structures": "The lowest few forms of each molecule and the lowest path's saddles were relaxed in ωB97X-D3(BJ), in def2-TZVP with def2-SVP on C and H. So were that path's intermediates, and the reactants' complex and the deepest one where the potential binds them by over 34 kJ/mol, in one whole spin. That functional also gave the harmonic vibrations (by finite differences), the dipoles, the Mayer bond orders and the Hirshfeld charges, whose free atoms are spherical, spin-restricted Hartree–Fock ones.", "energies": "Single points on those structures in def2-TZVPD, with no counterpoise correction. ωB97M-V is the main method, and each molecule has the spin that is lowest in it. Open shells are unrestricted, and so is a singlet saddle, pair's complex or molecule with a partly filled d shell, where ωB97X-D3(BJ) finds that lower. Those states were tested for stability only in that functional, from which the others start. The d⁰ molecules of Cr, Ru and Os were tested too, unless a doubt says otherwise, but are taken as open shells only where all four functionals prefer that by 8 kJ/mol or more, since exact exchange favours it. Other singlet molecules are restricted and untested. r²SCAN has no exact exchange, and usually puts barriers too low. Spin–orbit coupling is left out, but for the levels of free O, OH and halogen atoms, which are from separate first-order PBE0 runs in our DFT code.", "thermal_terms": "Ideal gases at 1 bar, of rigid rotors with unscaled harmonic vibrations, each in one conformer. The entropy of modes under about 100 cm⁻¹ is damped by Grimme's formula. All the methods share these terms.", "rates": "Transition-state theory from the free reactants over each saddle, with Eckart's tunnelling. That is in series with their meeting, as hard spheres 5 Å across, and with the products' parting, by detailed balance with such a meeting (or for a single product, with its falling apart at kT/h). They're forward rates, in the limit of high pressure, with any complex in a steady state. An error of 10 kJ/mol changes one eightfold at 300 °C. The shared entropies' error can be tenfold too, and isn't in the spread."}, "known_errors": ["Against measurements on small molecules, ωB97M-V missed three of our five marks. Its reaction enthalpies are off by 7 kJ/mol on average (8%) in 27 cases with no transition metal, which passed, and by 20 (24%) in 14 with one, which missed. Its 16 rates of abstraction are off threefold on average, which passed. Its 12 other rates are off twentyfold, and their changes between like cases by 106%, which missed. The worst are its only two of transition metals: Ti(NMe2)4 with NH3 is ten million times too slow, for no known reason, and Fe(CO)4 with H2, which changes spin, 20,000 times too fast. Its 20 activation energies are off by 7 kJ/mol (42%), which missed. In that order CCSD(T), which lacks that Ti case, is off by 6%, 16%, elevenfold, eightfold and 21%. Four more cases have no calculated rate. Nearly all the rates are of silanes and germanes, and none is of Mo, W, Ru, Rh or Ir, nor of an exchange between centres, a silylation, an addition to an oxo or a transfer of O.", "In 47 random cases with a rate, most of them small, a separate search from other random starts gave one over ten times higher in 1 (2%), by 300,000 times, and over ten times lower in 2.", "DFT refines only the potential's lowest saddle for a stage, unless that fails. "], "molecules": {"RuCl4": {"spin": "singlet", "other_spins_over_it_kJ_mol": {"quintet": {"ωB97M-V": 25.2, "PW6B95-D3(BJ)": 20.9, "PBE0-D3(BJ)": 6.1, "r²SCAN-D4": -11.8}, "triplet": {"ωB97M-V": 33.0, "PW6B95-D3(BJ)": 28.4, "PBE0-D3(BJ)": 22.0, "r²SCAN-D4": 18.0}}, "reacting_bonds": ["Ru–Cl 2.16 Å, order 1.10"], "charges_e": ["Ru +0.51"], "dipole_D": 0.01, "symmetry_number": 12}, "Al(N(CH3)2)3": {"spin": "singlet", "reacting_bonds": ["Al–N 1.78 Å, order 1.11"], "charges_e": ["Al +0.58"], "dipole_D": 0.0, "symmetry_number": 6}, "Ru(N(CH3)2)Cl3": {"spin": "singlet", "other_spins_over_it_kJ_mol": {"triplet": {"ωB97M-V": 31.5, "PW6B95-D3(BJ)": 26.8, "PBE0-D3(BJ)": 22.6, "r²SCAN-D4": 16.3}}, "reacting_bonds": ["Ru–N 1.77 Å, order 1.29"], "charges_e": ["Ru +0.50"], "dipole_D": 6.71, "symmetry_number": 1}, "Al(N(CH3)2)2Cl": {"spin": "singlet", "reacting_bonds": ["Al–Cl 2.10 Å, order 1.13"], "charges_e": ["Al +0.57"], "dipole_D": 2.26, "symmetry_number": 2}}, "reaction_enthalpy_at_298_K_kJ_mol": {"ωB97M-V": -125.9, "PW6B95-D3(BJ)": -119.5, "PBE0-D3(BJ)": -126.1, "r²SCAN-D4": -121.2, "range": "6.6 kJ/mol, 5% of their mean size", "signs": "agree"}, "of_which_zero_point_kJ_mol": 2.3, "reaction_entropy_at_298_K_J_mol_K": 28.0, "ωB97M-V_reaction_free_energy_at_1_bar_kJ_mol": {"100 °C": -136.6, "200 °C": -139.7, "300 °C": -142.9, "400 °C": -146.2}, "paths": [{"whole_spin": "singlet", "tries": 240, "path": "The lowest found. A lower one may exist.", "stages": [{"saddle_between": "the reactants' complex and an intermediate with both the old and the new bonds, by descents in DFT", "imaginary_mode_cm-1": "28i", "enthalpy_over_the_free_reactants_at_298_K_kJ_mol": {"ωB97M-V": -26.7, "PW6B95-D3(BJ)": -34.2, "PBE0-D3(BJ)": -33.1, "r²SCAN-D4": -38.1, "range": "11.4 kJ/mol, 35% of their mean size", "signs": "agree"}, "of_which_zero_point_kJ_mol": 2.1, "entropy_at_298_K_J_mol_K": -166.6, "parting": ["Ru–Cl 2.17 Å, order 1.03", "Al–N 1.78 Å, order 1.12"], "forming": ["Ru–N 4.05 Å, order 0.00", "Al–Cl 2.89 Å, order 0.16"], "charge_on_the_first_reactants_atoms_e": 0.17, "structure_Å": "Ru 0.00 0.00 0.00; Cl -0.85 1.75 -0.95; Cl -1.64 -1.28 0.58; Cl 1.37 -0.91 -1.39; Cl 1.06 0.73 1.75; Al 1.62 -1.63 3.31; C -0.81 -0.69 4.42; H -1.70 -0.47 3.79; H -1.18 -0.89 5.45; H -0.20 0.22 4.45; N -0.05 -1.81 3.89; C -0.81 -3.04 3.88; H -1.19 -3.30 4.89; H -0.19 -3.88 3.53; H -1.70 -2.98 3.21; C 3.87 0.13 3.57; H 4.83 -0.15 4.05; H 3.95 -0.11 2.50; H 3.78 1.23 3.65; N 2.74 -0.54 4.17; C 2.56 -0.19 5.56; H 1.69 -0.73 5.99; H 2.38 0.89 5.70; H 3.45 -0.46 6.17; C 1.38 -3.54 1.17; H 1.48 -4.62 1.41; H 0.32 -3.28 1.29; H 1.64 -3.42 0.10; N 2.22 -2.72 2.02; C 3.63 -3.00 1.82; H 3.85 -4.07 1.96; H 3.96 -2.73 0.80; H 4.24 -2.43 2.53"}, {"saddle_between": "an intermediate with both the old and the new bonds and the products' complex, by descents on the potential, whose saddle is like this one", "imaginary_mode_cm-1": "39i", "enthalpy_over_the_free_reactants_at_298_K_kJ_mol": {"ωB97M-V": -153.8, "PW6B95-D3(BJ)": -153.8, "PBE0-D3(BJ)": -156.5, "r²SCAN-D4": -159.7, "range": "5.9 kJ/mol, 4% of their mean size", "signs": "agree"}, "of_which_zero_point_kJ_mol": 6.6, "entropy_at_298_K_J_mol_K": -195.7, "parting": ["Ru–Cl 3.59 Å, order 0.04", "Al–N 2.06 Å, order 0.46"], "forming": ["Ru–N 1.94 Å, order 0.85", "Al–Cl 2.14 Å, order 1.07"], "charge_on_the_first_reactants_atoms_e": -0.08, "structure_Å": "Ru 0.00 0.00 0.00; Cl 0.53 1.18 1.73; Cl -3.58 -0.08 0.28; Cl -0.93 1.30 -1.47; Cl 1.92 -0.39 -0.97; Al -2.52 -1.47 1.52; C -1.23 -2.26 -1.02; H -0.35 -2.31 -1.68; H -1.61 -3.28 -0.86; H -2.02 -1.65 -1.47; N -0.87 -1.70 0.31; C 0.12 -2.55 1.00; H -0.40 -3.42 1.42; H 0.58 -1.98 1.82; H 0.91 -2.89 0.31; C -3.99 -3.69 0.46; H -5.02 -3.95 0.80; H -4.10 -2.96 -0.36; H -3.55 -4.62 0.04; N -3.19 -3.14 1.53; C -3.15 -4.01 2.69; H -2.63 -3.54 3.53; H -2.64 -4.97 2.47; H -4.17 -4.27 3.04; C -2.36 0.56 3.50; H -1.52 1.25 3.74; H -2.98 1.06 2.75; H -2.96 0.46 4.43; N -1.88 -0.72 3.02; C -1.02 -1.35 3.99; H -0.09 -0.77 4.16; H -1.51 -1.44 4.98; H -0.72 -2.36 3.69"}], "lowest_complexes_found": [{"what": "the products' complex", "enthalpy_over_the_free_reactants_at_298_K_kJ_mol": {"ωB97M-V": -341.6, "PW6B95-D3(BJ)": -325.4, "PBE0-D3(BJ)": -329.6, "r²SCAN-D4": -327.3, "range": "16.2 kJ/mol, 5% of their mean size", "signs": "agree"}, "entropy_at_298_K_J_mol_K": -190.3, "parting": ["Ru–Cl 4.78 Å, order 0.00", "Al–N 3.68 Å, order 0.00"], "forming": ["Ru–N 1.78 Å, order 1.31", "Al–Cl 2.12 Å, order 1.17"], "other_bonds_between_the_two": ["Ru–N 2.04 Å, order 0.62", "Cl–Al 2.20 Å, order 0.78"], "charge_on_the_first_reactants_atoms_e": -0.39}, {"what": "an intermediate with both the old and the new bonds", "enthalpy_over_the_free_reactants_at_298_K_kJ_mol": {"ωB97M-V": -244.8, "PW6B95-D3(BJ)": -249.9, "PBE0-D3(BJ)": -249.9, "r²SCAN-D4": -246.8, "range": "5.1 kJ/mol, 2% of their mean size", "signs": "agree"}, "entropy_at_298_K_J_mol_K": -208.9, "parting": ["Ru–Cl 2.51 Å, order 0.55", "Al–N 1.89 Å, order 0.64"], "forming": ["Ru–N 2.16 Å, order 0.56", "Al–Cl 2.24 Å, order 0.78"], "other_bonds_between_the_two": ["Ru–N 2.19 Å, order 0.52"], "charge_on_the_first_reactants_atoms_e": -0.18, "spin_on_them": 0.02}]}], "rates": {"°C": [100, 200, 300, 400], "log10_rate_constant_cm3_per_molecule_and_s": {"ωB97M-V": [-11.5, -12.3, -12.7, -13.1], "PW6B95-D3(BJ)": [-10.5, -11.5, -12.1, -12.5], "PBE0-D3(BJ)": [-10.7, -11.6, -12.2, -12.6], "r²SCAN-D4": [-10.1, -11.0, -11.7, -12.2], "range": [1.4, 1.3, 1.0, 0.9]}, "ωB97M-V_log10_chance_per_collision": [-1.9, -2.7, -3.2, -3.5], "ωB97M-V_limited_at_300_°C_by": "a saddle", "ωB97M-V_tunnelling_factor_at_the_highest_saddle": [1.0, 1.0, 1.0, 1.0]}, "doubts": ["Some of these results are doubtful; see the notes after them."], "notes_on_the_results": {"doubts": ["RuCl4 is lower as a quintet in r²SCAN-D4 (12 kJ/mol), but every method's values are for the singlet.", "A complex mixes spins (⟨S²⟩ is 1.00 in ωB97M-V, for 0), so one determinant describes it poorly, and nothing was projected out.", "Its highest saddle lies below the free reactants in electronic energy, where transition-state theory overstates the rate. No barrier was sought on the way into the complex before it.", "At 100 °C and 1 bar a complex's free energy in ωB97M-V is 134 kJ/mol under both the free reactants' and the products'. So once collisions have cooled it the pair can be held there, and the products may come far more slowly than this rate, which counts only free reactants."]}, "run_times": ["search over shapes, conformers and spins, with the learned potential OrbMol-v2, 3 runs (5 to 20 atoms): 31 to 73 s each on 4 vCPUs (AMD EPYC).", "ωB97X-D3(BJ) relaxations and vibrations, and single points in four functionals, in PySCF, 2 runs (5 to 28 atoms): 1,302 to 3,400 s each on 16 vCPUs (AMD EPYC).", "search over shapes, conformers and spins, with the learned potential OrbMol-v2 (28 atoms): 123 s on 16 vCPUs (AMD EPYC).", "ωB97X-D3(BJ) relaxations and vibrations, and single points in four functionals, in PySCF, 2 runs (13 to 20 atoms): 1,005 to 2,785 s each on 8 vCPUs (AMD EPYC).", "search for a reaction's path, with the learned potential OrbMol-v2, 2 runs (33 atoms): 2,129 to 3,118 s each on 16 vCPUs (AMD EPYC).", "a saddle search in PySCF, with no result as it passed its time limit: 60,004 s on 32 vCPUs (Intel Xeon).", "ωB97X-D3(BJ) saddle search and vibrations, and single points in four functionals, in PySCF (33 atoms): 22,540 s on 60 vCPUs (AMD EPYC).", "ωB97X-D3(BJ) saddle search and vibrations, and single points in four functionals, in PySCF (33 atoms): 7,404 s on 32 vCPUs (AMD EPYC).", "ωB97X-D3(BJ) relaxation of a complex, its vibrations, and single points in four functionals, in PySCF, 2 runs (33 atoms): 7,940 to 20,806 s each on 32 vCPUs (AMD EPYC)."]}